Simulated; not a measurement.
{"material": "Pm-3m RbHgF₃(100) on I4/mmm Ba₂SnO₄(001)", "family": "junctions of semiconductors and insulators", "design": {"substrate": "Ba2SnO4", "film": "RbHgF3", "fit": 1}, "method": "One abrupt interface between two stoichiometric slabs in vacuum, at 0 K, with the film strained to the substrate. Indices are on the axes of each space group's standard setting. Each crystal was relaxed beforehand in r²SCAN+rVV10 in VASP. The learned potential PET-MAD ranked its faces and endings, and with D3 chose the arrangement, and but for magnetic metals and some other magnets set the film's thinning and inner displacements and each slab's far face, which DFT holds as they are. r²SCAN+rVV10 in our DFT code (PAW, 480 eV, dipole correction) relaxed up to 6 Å on each side of the interface, and the same atoms of each slab alone, for up to three pairs of endings. The values are those of the pair with the highest work of separation less the cost of its two cuts, which is the potential's less what the bare slabs gain in DFT. Band edges are those of the unstrained bulk crystals in HSE06, plus any spin–orbit shift from r²SCAN in VASP, lined up by the atoms' potentials in each slab's middle, and followed to the interface along any field there.", "check_against_measurements": {"summary": "The valence offsets were compared with published measurements on 103 pairs, whatever face was measured, and the conduction offsets on 40, many of them derived from measured gaps. They were 0.91 and 0.93 eV off (root mean square). Half of the valence offsets were within 0.38 eV, but 19 missed by over 1 eV, and the worst by 3.9 eV. Sorted afterwards, those with a face that is said to be made neutral by a partly filled plane, or with a warning of a field, did no better than predicting no change, and those with a gap of over 6 eV were about 1.2 eV off. The work and the dipole are unchecked. About a fifth of the library was added after this comparison: most of its magnets, ordered alloys and semimetals, every crystal of over 24 atoms, and those with Pr, Nd or a noble gas.", "properties": {"valence offset": {"bar": "missed, with a mean error in a change of 0.92 eV, against a bar of 0.35 and 1.76 for predicting no change", "least_change_taken_as_resolved": "0.95 eV"}, "conduction offset": {"bar": "missed, with a mean error in a change of 0.70 eV, against a bar of 0.35 and 1.42 for predicting no change", "least_change_taken_as_resolved": "0.95 eV"}}}, "known_limit": "Our DFT code often warns that a k-mesh, which is shifted off Γ, lacks the crystal's symmetry. For 107 bulk crystals with that warning, the HSE06 gaps were within 0.1 eV of VASP's. Its effect on the slabs is untested.", "warnings": ["Nothing tests how far the two crystals would react in time, or whether this interface could be grown. Other faces, endings or oxygen contents can give very different values."], "caution": "Some of these results are doubtful; see the notes after them.", "substrate": {"formula": "Ba2SnO4", "space_group": "I4/mmm", "lattice_lengths_A": [4.144, 4.144, 13.277], "face": "(001)", "cells_in_the_ending": 1, "outer_planes_before_relaxing": "BaO, SnO₂ at 2.1 Å", "on_the_relaxed_bare_face": "each element's outermost atom lies at a depth of 0.0 Å for O, 0.1 Å for Ba and 2.0 Å for Sn", "hse06_gap_eV": 4.42, "r2scan_rvv10_gap_without_spin_orbit_coupling_eV": 3.47, "spin_orbit_coupling_included": true, "bare_ionisation_energy_eV": 4.86, "bare_electron_affinity_eV": 0.44}, "film": {"formula": "RbHgF3", "space_group": "Pm-3m", "lattice_lengths_A": [4.53, 4.53, 4.53], "face": "(100)", "cells_in_the_ending": 1, "outer_planes_before_relaxing": "HgF₂, RbF at 2.3 Å", "on_the_relaxed_bare_face": "each element's outermost atom lies at a depth of 0.0 Å for F, 0.2 Å for Hg and 2.6 Å for Rb", "note": "The lattice lengths are the unstrained crystal's, and the bare levels the strained film's.", "hse06_gap_eV": 2.22, "r2scan_rvv10_gap_without_spin_orbit_coupling_eV": 1.08, "spin_orbit_coupling_included": true, "bare_ionisation_energy_eV": 6.7, "bare_electron_affinity_eV": 4.48}, "fit": "4 cells of RbHgF₃(100) on 5 of Ba₂SnO₄(001), with [001] along [2-10], in 85.9 Å² and 205 atoms; the film is strained by +2.3% and +2.3% in the plane and −1.5% along its normal", "values": {"valence_offset_eV": -0.3, "conduction_offset_eV": -2.5, "work_of_separation_J_per_m2": 1.19, "shortest_distance_across_A": 2.17, "interface_dipole_eV": 1.54, "alignment": "staggered (type II), with the lower conduction edge in RbHgF₃ and the higher valence edge in Ba₂SnO₄"}, "standard_errors": {}, "definitions": {"valence_offset_eV": "The film's valence edge less the substrate's.", "conduction_offset_eV": "The film's conduction edge less the substrate's.", "work_of_separation_J_per_m2": "The energy to part the interface into two relaxed slabs, with the film still strained.", "shortest_distance_across_A": "The shortest distance between an atom of the substrate and one of the film.", "interface_dipole_eV": "How far joining raises the film's levels against the substrate's, from where a common vacuum level puts them."}, "search": ["the learned potential PET-MAD, with D3's dispersion, relaxed 32 placings of 2 pairs of endings, and has a work of separation of 1.22 J/m² for this one", "Ba₂SnO₄ ends, before relaxing and in one cell of its face, in BaO, SnO₂ at 2.1 Å", "RbHgF₃ ends, before relaxing and in one cell of its face, in HgF₂, RbF at 2.3 Å"], "other_endings": ["in the same DFT with RbHgF₃ ending in RbF, HgF₂ at 2.3 Å, which ranks 0.84 J/m² behind: valence offset −1.48 eV, conduction offset −3.67 eV, dipole −0.08 eV and work of separation 0.42 J/m², with a bare ionisation energy of 6.26 eV for RbHgF₃ and F–Ba nearest across (its joined cell's furthest atom, of F, moved 0.87 Å; less sure, for a field in a slab and charge in r²SCAN's own bands)"], "bonding": "shortest distance across 2.17 Å (Hg–O, the film's atom first); contacts within 1.17 times their covalent radii and 0.7 Å of both atoms' shortest: Hg–O 4.7 per nm² at 2.17 Å, F–Ba 11.6 per nm² at 2.65–2.80 Å", "structure": {"cell_A": [[4.144, 8.288, 0.0], [-8.288, 4.144, 0.0], [0.0, 0.0, 53.76]], "symbols": "O Ba Sn O O Ba O O Ba Sn O O Ba O O Ba Sn O O Ba O O Ba Sn O O Ba O O Ba Sn O O Ba O O Ba Sn O O Ba O O Ba Sn O O Ba O O Ba Sn O O Ba O O Ba Sn O O Ba O O Ba Sn O O Ba O O Ba Sn O O Ba O O Ba Sn O O Ba O O Ba Sn O O Ba O O Ba Sn O O Ba O O Ba Sn O O Ba O Rb F Hg F F Rb F Hg F F Rb F Hg F F Rb F Hg F F Rb F Hg F F Rb F Hg F F Rb F Hg F F Rb F Hg F F Rb F Hg F F Rb F Hg F F Rb F Hg F F Rb F Hg F F Rb F Hg F F Rb F Hg F F Rb F Hg F F Rb F Hg F F Rb F Hg F F Rb F Hg F F Rb F Hg F F Rb F Hg F F", "substrate_atoms": 105, "positions_from_the_learned_potential_A": [[-4.15, 4.15, 7.15], [-2.07, 6.22, 7.24], [-4.15, 4.14, 9.19], [-2.07, 4.14, 9.19], [-4.15, 6.22, 9.19], [-2.08, 6.22, 11.13], [-4.14, 4.15, 11.25], [-2.07, 6.22, 13.75], [-4.14, 4.14, 13.88], [-2.07, 6.22, 15.82], [-4.14, 6.22, 15.82], [-2.07, 4.14, 15.82], [-0.0, 8.29, 17.77], [-2.07, 6.22, 17.89], [-4.12, 4.06, 20.39], [-2.06, 6.21, 20.52], [-4.13, 4.15, 22.45], [-2.06, 4.15, 22.53], [-4.12, 6.2, 22.32], [-2.09, 6.27, 24.42], [-0.06, 8.14, 24.53], [-4.15, 8.29, 7.15], [-2.07, 10.36, 7.24], [-4.15, 8.29, 9.19], [-2.07, 8.29, 9.19], [-4.15, 10.36, 9.19], [-2.08, 10.36, 11.13], [-4.14, 8.29, 11.25], [-2.07, 10.36, 13.75], [-4.14, 8.29, 13.88], [-2.07, 10.36, 15.82], [-4.14, 10.36, 15.82], [-2.07, 8.29, 15.82], [-4.14, 4.14, 17.77], [-2.07, 10.36, 17.89], [-4.14, 8.29, 20.34], [-2.06, 10.36, 20.53], [-4.14, 8.29, 22.4], [-2.04, 8.3, 22.38], [-4.15, 10.37, 22.32], [-2.11, 10.34, 24.49], [-4.19, 4.37, 24.51], [-0.0, 0.0, 7.15], [-6.22, 6.22, 7.24], [4.14, 8.29, 9.19], [-6.22, 4.14, 9.19], [-0.0, 2.07, 9.19], [-6.22, 6.22, 11.13], [-0.0, 0.0, 11.25], [-6.22, 6.22, 13.75], [-8.29, 4.14, 13.88], [-6.22, 6.22, 15.82], [0.0, 2.07, 15.82], [-6.22, 4.14, 15.82], [-4.14, 8.29, 17.77], [-6.22, 6.22, 17.89], [-0.02, 0.08, 20.38], [-6.23, 6.21, 20.53], [4.14, 8.29, 22.45], [-6.21, 4.14, 22.46], [-0.0, 2.06, 22.59], [-6.18, 6.24, 24.49], [-4.14, 8.29, 24.39], [-0.0, 4.15, 7.15], [2.07, 6.22, 7.24], [-0.0, 4.14, 9.19], [2.07, 4.14, 9.19], [-0.0, 6.22, 9.19], [2.07, 6.22, 11.13], [-0.0, 4.15, 11.25], [2.07, 6.22, 13.75], [0.0, 4.14, 13.88], [2.07, 6.22, 15.82], [0.0, 6.22, 15.82], [-6.22, 8.29, 15.82], [4.14, 8.29, 17.77], [2.07, 6.22, 17.89], [-0.05, 4.09, 20.38], [2.07, 6.22, 20.52], [-0.0, 4.13, 22.44], [2.05, 4.13, 22.38], [0.01, 6.22, 22.39], [2.09, 6.16, 24.42], [-4.09, 12.21, 24.51], [-0.0, 8.29, 7.15], [-2.07, 2.07, 7.24], [-0.0, 8.29, 9.19], [2.07, 8.29, 9.19], [-4.15, 2.07, 9.19], [-2.08, 2.07, 11.13], [-0.0, 8.29, 11.25], [-2.07, 2.07, 13.75], [0.0, 8.29, 13.88], [-2.07, 2.07, 15.82], [-4.14, 2.07, 15.82], [2.07, 8.29, 15.82], [-0.0, 4.14, 17.77], [-2.07, 2.07, 17.89], [0.06, 8.35, 20.38], [-2.07, 2.07, 20.56], [0.01, 8.3, 22.45], [2.07, 8.29, 22.53], [-4.13, 2.08, 22.6], [-2.07, 2.08, 24.72], [0.09, 4.28, 24.52], [-6.22, 4.17, 46.12], [-3.13, 5.22, 46.61], [-3.11, 5.21, 44.44], [-5.19, 6.24, 44.31], [-4.15, 3.14, 44.3], [-6.22, 4.17, 42.08], [-3.11, 5.21, 42.21], [-3.1, 5.2, 39.98], [-5.18, 6.24, 39.98], [-4.14, 3.13, 39.98], [-6.21, 4.17, 37.75], [-3.1, 5.2, 37.75], [-3.1, 5.2, 35.52], [-5.18, 6.24, 35.52], [-4.14, 3.13, 35.52], [-6.21, 4.17, 33.29], [-3.1, 5.2, 33.29], [-3.1, 5.2, 31.06], [-5.18, 6.24, 31.06], [-4.14, 3.13, 31.06], [-6.23, 4.21, 29.3], [-3.53, 4.82, 28.85], [-3.94, 4.65, 26.68], [-5.41, 6.33, 26.99], [-4.28, 2.36, 26.39], [-4.15, 8.32, 46.12], [-1.06, 9.36, 46.61], [-1.04, 9.35, 44.44], [-3.12, 10.38, 44.31], [-2.08, 7.28, 44.3], [-4.15, 8.31, 42.08], [-1.03, 9.35, 42.21], [-1.03, 9.35, 39.98], [-3.1, 10.38, 39.98], [-2.07, 7.28, 39.98], [-4.14, 8.31, 37.75], [-1.03, 9.35, 37.75], [-1.03, 9.35, 35.52], [-3.1, 10.38, 35.52], [-2.07, 7.28, 35.52], [-4.14, 8.31, 33.29], [-1.03, 9.35, 33.29], [-1.03, 9.35, 31.06], [-3.1, 10.38, 31.06], [-2.07, 7.28, 31.06], [-4.11, 8.29, 28.55], [-0.7, 8.91, 28.82], [-0.44, 8.39, 26.68], [-2.86, 10.27, 26.99], [-1.95, 6.73, 26.99], [-2.08, 2.1, 46.12], [1.01, 3.15, 46.61], [1.03, 3.14, 44.44], [-1.05, 4.17, 44.31], [-0.01, 1.07, 44.3], [-2.07, 2.09, 42.08], [1.04, 3.14, 42.21], [1.04, 3.13, 39.98], [-1.03, 4.17, 39.98], [0.0, 1.06, 39.98], [-2.07, 2.1, 37.75], [1.04, 3.13, 37.75], [1.04, 3.13, 35.52], [-1.03, 4.17, 35.52], [0.0, 1.06, 35.52], [-2.07, 2.1, 33.29], [1.04, 3.13, 33.29], [1.04, 3.13, 31.06], [-1.03, 4.17, 31.06], [0.0, 1.06, 31.06], [-2.07, 2.1, 29.02], [0.7, 3.53, 28.83], [0.47, 4.05, 26.68], [-1.82, 3.81, 26.72], [0.15, 1.8, 26.4], [-0.01, 6.24, 46.12], [3.08, 7.29, 46.61], [3.1, 7.28, 44.44], [1.03, 8.31, 44.31], [2.06, 5.21, 44.3], [-0.0, 6.24, 42.08], [3.11, 7.28, 42.21], [3.11, 7.28, 39.98], [1.04, 8.31, 39.98], [2.08, 5.2, 39.98], [0.0, 6.24, 37.75], [3.11, 7.28, 37.75], [3.11, 7.28, 35.52], [1.04, 8.31, 35.52], [2.08, 5.2, 35.52], [0.0, 6.24, 33.29], [3.11, 7.28, 33.29], [3.11, 7.28, 31.06], [1.04, 8.31, 31.06], [2.08, 5.2, 31.06], [0.01, 6.23, 29.34], [3.54, 7.63, 28.85], [-4.35, 11.93, 26.68], [1.84, 8.67, 26.75], [1.94, 5.74, 26.99]], "relaxed_positions_A": [[-4.15, 4.15, 7.15], [-2.07, 6.22, 7.24], [-4.15, 4.14, 9.19], [-2.07, 4.14, 9.19], [-4.15, 6.22, 9.19], [-2.08, 6.22, 11.13], [-4.14, 4.15, 11.25], [-2.07, 6.22, 13.75], [-4.14, 4.14, 13.88], [-2.07, 6.22, 15.82], [-4.14, 6.22, 15.82], [-2.07, 4.14, 15.82], [0.0, 8.29, 17.77], [-2.07, 6.22, 17.89], [-4.13, 4.06, 20.4], [-2.06, 6.21, 20.51], [-4.13, 4.15, 22.46], [-2.06, 4.15, 22.53], [-4.13, 6.2, 22.34], [-2.08, 6.28, 24.41], [-0.05, 8.14, 24.55], [-4.15, 8.29, 7.15], [-2.07, 10.36, 7.24], [-4.15, 8.29, 9.19], [-2.07, 8.29, 9.19], [-4.15, 10.36, 9.19], [-2.08, 10.36, 11.13], [-4.14, 8.29, 11.25], [-2.07, 10.36, 13.75], [-4.14, 8.29, 13.88], [-2.07, 10.36, 15.82], [-4.14, 10.36, 15.82], [-2.07, 8.29, 15.82], [-4.14, 4.14, 17.77], [-2.07, 10.36, 17.89], [-4.14, 8.29, 20.36], [-2.06, 10.37, 20.52], [-4.14, 8.29, 22.41], [-2.04, 8.3, 22.41], [-4.16, 10.38, 22.34], [-2.12, 10.35, 24.49], [-4.17, 4.4, 24.52], [-0.0, 0.0, 7.15], [-6.22, 6.22, 7.24], [4.14, 8.29, 9.19], [-6.22, 4.14, 9.19], [-0.0, 2.07, 9.19], [-6.22, 6.22, 11.13], [-0.0, 0.0, 11.25], [-6.22, 6.22, 13.75], [-8.29, 4.14, 13.88], [-6.22, 6.22, 15.82], [0.0, 2.07, 15.82], [-6.22, 4.14, 15.82], [-4.14, 8.29, 17.77], [-6.22, 6.22, 17.89], [-0.01, 0.08, 20.4], [-6.23, 6.21, 20.52], [4.14, 8.29, 22.46], [-6.21, 4.15, 22.49], [-0.01, 2.06, 22.62], [-6.16, 6.23, 24.49], [-4.14, 8.29, 24.41], [-0.0, 4.15, 7.15], [2.07, 6.22, 7.24], [-0.0, 4.14, 9.19], [2.07, 4.14, 9.19], [-0.0, 6.22, 9.19], [2.07, 6.22, 11.13], [-0.0, 4.15, 11.25], [2.07, 6.22, 13.75], [0.0, 4.14, 13.88], [2.07, 6.22, 15.82], [0.0, 6.22, 15.82], [-6.22, 8.29, 15.82], [4.14, 8.29, 17.77], [2.07, 6.22, 17.89], [-0.04, 4.08, 20.4], [2.07, 6.22, 20.51], [-0.01, 4.13, 22.46], [2.05, 4.13, 22.41], [0.0, 6.22, 22.41], [2.08, 6.15, 24.4], [-4.11, 12.18, 24.52], [-0.0, 8.29, 7.15], [-2.07, 2.07, 7.24], [-0.0, 8.29, 9.19], [2.07, 8.29, 9.19], [-4.15, 2.07, 9.19], [-2.08, 2.07, 11.13], [-0.0, 8.29, 11.25], [-2.07, 2.07, 13.75], [0.0, 8.29, 13.88], [-2.07, 2.07, 15.82], [-4.14, 2.07, 15.82], [2.07, 8.29, 15.82], [0.0, 4.14, 17.77], [-2.07, 2.07, 17.89], [0.05, 8.35, 20.4], [-2.07, 2.07, 20.55], [0.01, 8.31, 22.46], [2.07, 8.29, 22.53], [-4.13, 2.09, 22.62], [-2.07, 2.08, 24.71], [0.06, 4.29, 24.54], [-6.23, 4.16, 46.07], [-3.14, 5.21, 46.56], [-3.12, 5.2, 44.39], [-5.19, 6.23, 44.25], [-4.16, 3.13, 44.25], [-6.22, 4.15, 42.03], [-3.11, 5.2, 42.16], [-3.11, 5.19, 39.93], [-5.18, 6.23, 39.93], [-4.14, 3.12, 39.93], [-6.22, 4.16, 37.7], [-3.11, 5.19, 37.7], [-3.11, 5.19, 35.47], [-5.18, 6.23, 35.47], [-4.14, 3.12, 35.47], [-6.22, 4.16, 33.23], [-3.11, 5.19, 33.23], [-3.11, 5.19, 31.0], [-5.18, 6.23, 31.0], [-4.14, 3.12, 31.0], [-6.22, 4.17, 29.16], [-3.51, 4.83, 28.83], [-3.89, 4.67, 26.66], [-5.43, 6.28, 27.04], [-4.3, 2.37, 26.39], [-4.16, 8.3, 46.07], [-1.07, 9.35, 46.56], [-1.05, 9.34, 44.39], [-3.12, 10.37, 44.25], [-2.09, 7.27, 44.25], [-4.15, 8.3, 42.03], [-1.04, 9.34, 42.16], [-1.04, 9.34, 39.93], [-3.11, 10.37, 39.93], [-2.07, 7.26, 39.93], [-4.14, 8.3, 37.7], [-1.04, 9.34, 37.7], [-1.04, 9.34, 35.47], [-3.11, 10.37, 35.47], [-2.07, 7.26, 35.47], [-4.14, 8.3, 33.23], [-1.04, 9.34, 33.23], [-1.04, 9.34, 31.0], [-3.11, 10.37, 31.0], [-2.07, 7.26, 31.0], [-4.13, 8.29, 28.46], [-0.72, 8.92, 28.8], [-0.47, 8.41, 26.66], [-2.86, 10.31, 27.03], [-1.95, 6.71, 27.02], [-2.08, 2.09, 46.07], [1.01, 3.14, 46.56], [1.03, 3.13, 44.39], [-1.05, 4.16, 44.25], [-0.02, 1.06, 44.25], [-2.08, 2.08, 42.03], [1.03, 3.13, 42.16], [1.04, 3.12, 39.93], [-1.04, 4.16, 39.93], [-0.0, 1.05, 39.93], [-2.07, 2.09, 37.7], [1.04, 3.12, 37.7], [1.04, 3.12, 35.47], [-1.04, 4.16, 35.47], [-0.0, 1.05, 35.47], [-2.07, 2.09, 33.23], [1.04, 3.12, 33.23], [1.04, 3.12, 31.0], [-1.04, 4.16, 31.0], [-0.0, 1.05, 31.0], [-2.07, 2.09, 29.0], [0.71, 3.52, 28.8], [0.48, 4.03, 26.65], [-1.81, 3.75, 26.78], [0.16, 1.78, 26.39], [-0.01, 6.23, 46.07], [3.08, 7.28, 46.56], [3.1, 7.27, 44.39], [1.02, 8.3, 44.25], [2.06, 5.2, 44.25], [-0.01, 6.23, 42.03], [3.11, 7.27, 42.16], [3.11, 7.26, 39.93], [1.04, 8.3, 39.93], [2.07, 5.19, 39.93], [-0.0, 6.23, 37.7], [3.11, 7.26, 37.7], [3.11, 7.26, 35.47], [1.04, 8.3, 35.47], [2.07, 5.19, 35.47], [-0.0, 6.23, 33.23], [3.11, 7.26, 33.23], [3.11, 7.26, 31.0], [1.04, 8.3, 31.0], [2.07, 5.19, 31.0], [0.0, 6.23, 29.23], [3.51, 7.63, 28.84], [-4.4, 11.92, 26.66], [1.81, 8.71, 26.8], [1.95, 5.74, 27.02]], "largest_force_eV_per_A": 0.059}, "notes_on_the_results": {"warnings": ["The crystals have begun to react or mix, and the values include that. These atoms have lost at least half of their shortest bonds to their own crystal, and are bonded to the other: 2 F of RbHgF₃ (from Hg to Ba)."]}, "run_times": ["structure search with the learned potential PET-MAD and D3 (205 atoms): 487 s on 16 vCPUs (AMD EPYC).", "r²SCAN+rVV10 potentials and edges of a bulk crystal in our DFT code, 2 runs (5 to 7 atoms): 4 to 5 s each on 16 vCPUs (AMD EPYC).", "HSE06 band edges of a bulk crystal in our DFT code, 2 runs (5 to 7 atoms): 5 to 8 s each on 16 vCPUs (AMD EPYC, Intel Xeon).", "r²SCAN+rVV10 relaxation of a slab in our DFT code, 5 runs (100 to 205 atoms): 54 to 1,049 s each on 16 vCPUs (AMD EPYC, Intel Xeon).", "r²SCAN+rVV10 single point of a slab in our DFT code, 5 runs (100 to 205 atoms): 19 to 360 s each on 16 vCPUs (AMD EPYC, Intel Xeon)."]}